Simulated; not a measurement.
{"series": "OH replaced by X (3.1 per nm², or 4/9 for each (1×1) cell of the unreconstructed face), on hydroxylated anatase TiO₂(001), with 4.7 terminal OH per nm²", "what_changes": "the halogen X", "about": "These values are gathered from the members' own records, and the series may have further members that aren't given here. A pair of members is compared in the methods that have both. The methods disagree on it if two put it in opposite orders, each by more than any stated margin, and it's otherwise too close to tell if one is within that margin. Signs are counted likewise. A percentage is null where the mean size is within the margin. Agreement between methods doesn't show that they're right.", "quantities": [{"quantity": "the mean energy of OH(surface) + HX(g) → X(surface) + H₂O(g), in eV", "methods_and_checks": ["r²SCAN+rVV10, on the lowest structures that a search on learned potentials and DFT's relaxations found. A mean or a change counts from the starting surface. RPBE, rev-vdW-DF2 and HSE06 are single points on the r²SCAN+rVV10 structures and lattice, and of those only rev-vdW-DF2 has dispersion. The cell keeps the untreated lattice, so a modified layer can be strained. Energies have no zero-point, thermal or spin–orbit terms, and none is a barrier. These values haven't been checked against measurements."], "members": [{"member": "F", "note": "Back bonds broken in the cell, besides those of the atoms that were exchanged: 1. Added atoms that lie beneath a neighbour: 0. A structure with no broken back bond, and no added atom beneath a neighbour, is within 0.01 eV for each added atom, which is too near to rank.", "r²SCAN+rVV10": -0.39, "RPBE": -0.51, "rev-vdW-DF2": -0.37, "HSE06": -0.42}, {"member": "Cl", "note": "The added atoms lie on the surface, and break none of its back bonds.", "r²SCAN+rVV10": -0.05, "RPBE": 0.0, "rev-vdW-DF2": -0.03, "HSE06": 0.01}, {"member": "Br", "note": "The added atoms lie on the surface, and break none of its back bonds.", "r²SCAN+rVV10": -0.11, "RPBE": 0.04, "rev-vdW-DF2": -0.06, "HSE06": 0.01}], "agreement": {"margin": 0.03, "all methods": {"on_each_member's_sign": {"agree": 1, "disagree": 1, "too_close_to_tell": 1}, "on_each_pair's_order": {"agree": 2, "disagree": 1}}, "RPBE against r²SCAN+rVV10": {"on_each_member's_sign": {"agree": 1, "disagree": 1, "too_close_to_tell": 1}, "on_each_pair's_order": {"agree": 2, "disagree": 1}, "mean_difference": 0.0267, "mean_absolute_difference_as_percent_of_the_mean_size": 58.2, "mean_absolute_difference_in_changes_between_members_as_percent_of_their_mean_size": 79.4}, "rev-vdW-DF2 against r²SCAN+rVV10": {"on_each_member's_sign": {"agree": 2, "disagree": 0, "too_close_to_tell": 1}, "on_each_pair's_order": {"agree": 2, "disagree": 0, "too_close_to_tell": 1}, "mean_difference": 0.03, "mean_absolute_difference_as_percent_of_the_mean_size": 16.4, "mean_absolute_difference_in_changes_between_members_as_percent_of_their_mean_size": 8.8}, "HSE06 against r²SCAN+rVV10": {"on_each_member's_sign": {"agree": 1, "disagree": 0, "too_close_to_tell": 2}, "on_each_pair's_order": {"agree": 2, "disagree": 0, "too_close_to_tell": 1}, "mean_difference": 0.05, "mean_absolute_difference_as_percent_of_the_mean_size": 38.2, "mean_absolute_difference_in_changes_between_members_as_percent_of_their_mean_size": 44.1}}}, {"quantity": "the rise of the vacuum level over the slab's inside, in eV", "methods_and_checks": [{"for": ["F"], "about": "r²SCAN+rVV10, on the lowest structures that a search on learned potentials and DFT's relaxations found. A mean or a change counts from the starting surface. RPBE, rev-vdW-DF2 and HSE06 are single points on the r²SCAN+rVV10 structures and lattice, and of those only rev-vdW-DF2 has dispersion. The cell keeps the untreated lattice, so a modified layer can be strained. Energies have no zero-point, thermal or spin–orbit terms, and none is a barrier. These values haven't been checked against measurements. A rebuilt layer's shift of levels depends on the structure that its search ended in, which all the methods share. In 76 such layers a second search moved it by a mean 22% (0.24 eV) in r²SCAN+rVV10, and by up to 2 eV, with a change of sign. It moved 78 plain overlayers' shifts by a mean 4%, and seven of those by 0.05 to 0.5 eV."}, {"for": ["Cl", "Br"], "about": "r²SCAN+rVV10, on the lowest structures that a search on learned potentials and DFT's relaxations found. A mean or a change counts from the starting surface. RPBE, rev-vdW-DF2 and HSE06 are single points on the r²SCAN+rVV10 structures and lattice, and of those only rev-vdW-DF2 has dispersion. The cell keeps the untreated lattice, so a modified layer can be strained. Energies have no zero-point, thermal or spin–orbit terms, and none is a barrier. These values haven't been checked against measurements."}], "members": [{"member": "F", "r²SCAN+rVV10": 0.67, "RPBE": 0.64, "rev-vdW-DF2": 0.65, "HSE06": 0.68}, {"member": "Cl", "r²SCAN+rVV10": 0.67, "RPBE": 0.68, "rev-vdW-DF2": 0.63, "HSE06": 0.65}, {"member": "Br", "r²SCAN+rVV10": 0.58, "RPBE": 0.59, "rev-vdW-DF2": 0.53, "HSE06": 0.55}], "agreement": {"margin": 0.03, "all methods": {"on_each_member's_sign": {"agree": 3, "disagree": 0}, "on_each_pair's_order": {"agree": 2, "disagree": 0, "too_close_to_tell": 1}}, "RPBE against r²SCAN+rVV10": {"on_each_member's_sign": {"agree": 3, "disagree": 0}, "on_each_pair's_order": {"agree": 2, "disagree": 0, "too_close_to_tell": 1}, "mean_difference": -0.00333, "mean_absolute_difference_as_percent_of_the_mean_size": 2.6, "mean_absolute_difference_in_changes_between_members_as_percent_of_their_mean_size": 44.4}, "rev-vdW-DF2 against r²SCAN+rVV10": {"on_each_member's_sign": {"agree": 3, "disagree": 0}, "on_each_pair's_order": {"agree": 2, "disagree": 0, "too_close_to_tell": 1}, "mean_difference": -0.0367, "mean_absolute_difference_as_percent_of_the_mean_size": 5.7, "mean_absolute_difference_in_changes_between_members_as_percent_of_their_mean_size": 33.3}, "HSE06 against r²SCAN+rVV10": {"on_each_member's_sign": {"agree": 3, "disagree": 0}, "on_each_pair's_order": {"agree": 2, "disagree": 0, "too_close_to_tell": 1}, "mean_difference": -0.0133, "mean_absolute_difference_as_percent_of_the_mean_size": 3.1, "mean_absolute_difference_in_changes_between_members_as_percent_of_their_mean_size": 44.4}}}]}